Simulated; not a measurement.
{"series": "Core-level shifts of the host's atoms around a guest on a site of O next to an interstitial Cu in monoclinic HfO₂", "what_changes": "the guest and the charge, and with them at times the shape or the kind of site", "about": "These values are gathered from the members' own records, and the series may have further members that aren't given here. A pair of members is compared in the methods that have both. The methods disagree on it if two put it in opposite orders, each by more than any stated margin, and it's otherwise too close to tell if one is within that margin. Signs are counted likewise. A percentage is null where the mean size is within the margin. Agreement between methods doesn't show that they're right.", "quantities": [{"quantity": "the Hf 4f shift of the defect's own Hf, or else of the one whose bonds it changes most, or if our count of bonds finds none, of the one within 5.5 Å that has the largest initial-state shift, against its own site in the perfect crystal (or, if it's on none, the mean of the sites), in eV", "methods_and_checks": ["Each is a ΔSCF shift in VASP, with a whole core hole, on r²SCAN's structure in a cell of 144 sites, and is positive for a higher binding energy. A small v is a vacancy. This method missed its lab check: r²SCAN's shifts of hosts' atoms were a mean 56% off those measured for the same bonds at surfaces, at interfaces and in films, mostly too large at charged defects and too small at neutral ones, and its shifts of guests were 89% off. That of Si–H in silicon had the wrong sign, and no metal's line was checked. In our tests on a few gas molecules, this PAW file for Hf, with its frozen core, made Hf 4f shifts from the HfO₂ molecule's line about 0.3 eV (19%) larger than all-electron ΔSCF's in PySCF."], "members": [{"member": "C_O–Cu_i(-1)", "note": "The Hf is on or near a site of its own, 2.2 Å from the nearest part of the defect, and has 6 O at 2.10 to 2.38 Å, 1 C at 2.16 Å and 1 Cu at 2.57 Å. The site of O that holds C is of kind 1 of 2, which has 4 Hf at 2.14 to 2.25 Å in the perfect crystal.", "r²SCAN": -1.23, "HSE06": -1.25, "PBEsol": -1.15}, {"member": "N_O–Cu_i(+2)", "note": "The Hf is on or near a site of its own, 2.2 Å from the nearest part of the defect, and has 6 O at 2.04 to 2.22 Å, 1 N at 2.16 Å and 1 Cu at 2.56 Å. The site of O that holds N is of kind 2 of 2, which has 3 Hf at 2.04 to 2.14 Å in the perfect crystal.", "r²SCAN": 0.12, "HSE06": 0.16, "PBEsol": 0.1}, {"member": "N_O–Cu_i(0)", "note": "The Hf is on or near a site of its own, 2.2 Å from the nearest part of the defect, and has 6 O at 2.08 to 2.33 Å, 1 N at 2.17 Å and 1 Cu at 2.56 Å. The site of O that holds N is of kind 1 of 2, which has 4 Hf at 2.14 to 2.25 Å in the perfect crystal.", "r²SCAN": -0.51, "HSE06": -0.5, "PBEsol": -0.49}, {"member": "S_O–Cu_i(+1)", "note": "The Hf is on or near a site of its own, 2.4 Å from the nearest part of the defect, and has 6 O at 2.06 to 2.31 Å, 1 S at 2.43 Å and 1 Cu at 2.66 Å. The site of O that holds S is of kind 2 of 2, which has 3 Hf at 2.04 to 2.14 Å in the perfect crystal.", "r²SCAN": -0.09, "HSE06": -0.05, "PBEsol": -0.09}, {"member": "S_O–Cu_i(-1)", "note": "The Hf is on or near a site of its own, 2.2 Å from the nearest part of the defect, and has 6 O at 2.13 to 2.36 Å, 1 S at 2.38 Å and 1 Cu at 2.65 Å. The empty site of O is of kind 2 of 2, which has 3 Hf at 2.04 to 2.14 Å in the perfect crystal.", "r²SCAN": -1.41, "HSE06": -1.54, "PBEsol": -1.24}], "agreement": {"margin": 0.1, "all methods": {"on_each_member's_sign": {"agree": 3, "disagree": 0, "too_close_to_tell": 2}, "on_each_pair's_order": {"agree": 9, "disagree": 0, "too_close_to_tell": 1}}, "HSE06 against r²SCAN": {"on_each_member's_sign": {"agree": 4, "disagree": 0, "too_close_to_tell": 1}, "on_each_pair's_order": {"agree": 10, "disagree": 0}, "mean_difference": -0.012, "mean_absolute_difference_as_percent_of_the_mean_size": 7.1, "mean_absolute_difference_in_changes_between_members_as_percent_of_their_mean_size": 9.5}, "PBEsol against r²SCAN": {"on_each_member's_sign": {"agree": 3, "disagree": 0, "too_close_to_tell": 2}, "on_each_pair's_order": {"agree": 9, "disagree": 0, "too_close_to_tell": 1}, "mean_difference": 0.05, "mean_absolute_difference_as_percent_of_the_mean_size": 8.6, "mean_absolute_difference_in_changes_between_members_as_percent_of_their_mean_size": 11.0}}}]}